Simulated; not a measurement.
{"material": "Pmc2₁ AlInN₂(100) [wurtzite (11-20)] on Pca2₁ CoAsS(010)", "family": "junctions of semiconductors and insulators", "design": {"substrate": "CoAsS", "film": "AlInN2", "fit": 1}, "method": "One abrupt interface between two stoichiometric slabs in vacuum, at 0 K, with the film strained to the substrate. Indices are on the axes of each space group's standard setting. Each crystal was relaxed beforehand in r²SCAN+rVV10 in VASP. The learned potential PET-MAD ranked its faces and endings, and with D3 chose the arrangement, and but for magnetic metals and some other magnets set the film's thinning and inner displacements and each slab's far face, which DFT holds as they are. r²SCAN+rVV10 in our DFT code (PAW, 480 eV, dipole correction) relaxed up to 6 Å on each side of the interface, and the same atoms of each slab alone, for up to three pairs of endings. The values are those of the pair with the highest work of separation less the cost of its two cuts, which is the potential's less what the bare slabs gain in DFT. Band edges are those of the unstrained bulk crystals in HSE06, plus any spin–orbit shift from r²SCAN in VASP, lined up by the atoms' potentials in each slab's middle, and followed to the interface along any field there.", "check_against_measurements": {"summary": "The valence offsets were compared with published measurements on 103 pairs, whatever face was measured, and the conduction offsets on 40, many of them derived from measured gaps. They were 0.91 and 0.93 eV off (root mean square). Half of the valence offsets were within 0.38 eV, but 19 missed by over 1 eV, and the worst by 3.9 eV. Sorted afterwards, those with a face that is said to be made neutral by a partly filled plane, or with a warning of a field, did no better than predicting no change, and those with a gap of over 6 eV were about 1.2 eV off. The work and the dipole are unchecked. About a fifth of the library was added after this comparison: most of its magnets, ordered alloys and semimetals, every crystal of over 24 atoms, and those with Pr, Nd or a noble gas.", "properties": {"valence offset": {"bar": "missed, with a mean error in a change of 0.92 eV, against a bar of 0.35 and 1.76 for predicting no change", "least_change_taken_as_resolved": "0.95 eV"}, "conduction offset": {"bar": "missed, with a mean error in a change of 0.70 eV, against a bar of 0.35 and 1.42 for predicting no change", "least_change_taken_as_resolved": "0.95 eV"}}}, "warnings": ["Under this face, AlInN₂'s ordered cell has planes with unlike shares of In and Al, where a random alloy's are alike. So its bare levels and the values belong to this ordering and ending, and needn't be the alloy's.", "AlInN₂ is a small ordered cell, which stands for a crystal whose mixed atoms are usually disordered. Its gap and band edges may differ from a random one's by a few tenths of an eV.", "Nothing tests how far the two crystals would react in time, or whether this interface could be grown. Other faces, endings or oxygen contents can give very different values."], "substrate": {"formula": "CoAsS", "space_group": "Pca2_1", "lattice_lengths_A": [5.544, 5.55, 5.539], "face": "(010)", "cells_in_the_ending": 1, "outer_planes_before_relaxing": "S₂, Co₂ at 0.6 Å, As₂ at 1.3 Å, As₂ at 2.8 Å", "on_the_relaxed_bare_face": "each element's outermost atom lies at a depth of 0.0 Å for S, 0.7 Å for Co and 1.2 Å for As", "hse06_gap_eV": 1.78, "r2scan_rvv10_gap_without_spin_orbit_coupling_eV": 1.12, "spin_orbit_coupling_included": true, "bare_ionisation_energy_eV": 6.12, "bare_electron_affinity_eV": 4.33}, "film": {"formula": "AlInN2", "space_group": "Pmc2_1", "lattice_lengths_A": [3.288, 5.762, 5.368], "face": "(100)", "cells_in_the_ending": 1, "outer_planes_before_relaxing": "Al₂N₂, In₂N₂ at 1.6 Å", "on_the_relaxed_bare_face": "each element's outermost atom lies at a depth of 0.0 Å for N, 0.3 Å for Al and 1.6 Å for In", "note": "The lattice lengths are the unstrained crystal's, and the bare levels the strained film's.", "hse06_gap_eV": 2.51, "r2scan_rvv10_gap_without_spin_orbit_coupling_eV": 1.75, "spin_orbit_coupling_included": true, "bare_ionisation_energy_eV": 6.77, "bare_electron_affinity_eV": 4.25}, "fit": "1 cell of AlInN₂(100) on 1 of CoAsS(010), with [001] along [001], in 30.7 Å² and 96 atoms; the film is strained by +3.2% and −3.8% in the plane and +0.7% along its normal", "values": {"valence_offset_eV": -0.83, "conduction_offset_eV": -0.1, "work_of_separation_J_per_m2": 2.45, "shortest_distance_across_A": 2.12, "interface_dipole_eV": -0.18, "alignment": "between types I and II, as the two conduction edges are nearly level"}, "standard_errors": {}, "definitions": {"valence_offset_eV": "The film's valence edge less the substrate's.", "conduction_offset_eV": "The film's conduction edge less the substrate's.", "work_of_separation_J_per_m2": "The energy to part the interface into two relaxed slabs, with the film still strained.", "shortest_distance_across_A": "The shortest distance between an atom of the substrate and one of the film.", "interface_dipole_eV": "How far joining raises the film's levels against the substrate's, from where a common vacuum level puts them."}, "search": ["the learned potential PET-MAD, with D3's dispersion, relaxed 48 placings of 2 pairs of endings, and has a work of separation of 2.51 J/m² for this one", "CoAsS ends, before relaxing and in one cell of its face, in S₂, Co₂ at 0.6 Å, As₂ at 1.3 Å, As₂ at 2.8 Å", "AlInN₂ ends, before relaxing and in one cell of its face, in Al₂N₂, In₂N₂ at 1.6 Å", "AlInN₂'s indices are on its ordered cell's axes, and its (100) is the (11-20) face of its parent wurtzite"], "other_endings": ["in the same DFT with AlInN₂ ending in In₂N₂, Al₂N₂ at 1.6 Å, which ranks 0.71 J/m² behind: valence offset −0.54 eV, conduction offset +0.19 eV, dipole −0.90 eV and work of separation 1.73 J/m², with a bare ionisation energy of 5.75 eV for AlInN₂ and N–Co nearest across (its joined cell's furthest atom, of In, moved 0.16 Å)"], "bonding": "shortest distance across 2.12 Å (N–Co, the film's atom first); contacts within 1.17 times their covalent radii and 0.7 Å of both atoms' shortest: N–Co 6.5 per nm² at 2.12 Å, Al–S 6.5 per nm² at 2.35 Å", "structure": {"cell_A": [[5.539, 0.0, 0.0], [0.0, 5.544, 0.0], [0.0, 0.0, 53.76]], "symbols": "S S Co Co As As As As Co Co S S S S Co Co As As As As Co Co S S S S Co Co As As As As Co Co S S S S Co Co As As As As Co Co S S In In N N Al Al N N In In N N Al Al N N In In N N Al Al N N In In N N Al Al N N In In N N Al Al N N In In N N Al Al N N", "substrate_atoms": 48, "positions_from_the_learned_potential_A": [[3.51, 4.84, 6.74], [0.74, 3.47, 6.74], [5.51, 5.44, 7.42], [2.74, 2.87, 7.42], [2.1, 0.67, 7.93], [4.87, 2.1, 7.93], [4.87, 4.87, 9.49], [2.1, 3.44, 9.49], [2.76, 0.04, 10.19], [5.53, 2.73, 10.19], [0.68, 0.66, 10.78], [3.45, 2.11, 10.78], [3.44, 4.89, 12.23], [0.67, 3.43, 12.23], [0.0, 5.52, 12.84], [2.77, 2.8, 12.84], [2.12, 0.66, 13.56], [4.89, 2.11, 13.56], [4.89, 4.88, 15.0], [2.12, 3.44, 15.0], [2.77, 0.03, 15.72], [0.0, 2.74, 15.72], [0.67, 0.65, 16.33], [3.44, 2.12, 16.33], [3.44, 4.89, 17.78], [0.67, 3.43, 17.78], [0.0, 5.52, 18.39], [2.77, 2.8, 18.39], [2.12, 0.66, 19.11], [4.89, 2.11, 19.11], [4.89, 4.88, 20.55], [2.12, 3.44, 20.55], [2.77, 0.03, 21.27], [0.0, 2.74, 21.27], [0.67, 0.65, 21.88], [3.44, 2.12, 21.88], [3.43, 4.89, 23.33], [0.66, 3.43, 23.33], [5.54, 5.51, 23.94], [2.77, 2.81, 23.93], [2.12, 0.66, 24.66], [4.89, 2.12, 24.66], [4.86, 4.87, 26.09], [2.09, 3.45, 26.09], [2.76, 0.01, 26.84], [5.53, 2.77, 26.84], [0.66, 0.68, 27.39], [3.43, 2.09, 27.39], [4.99, 2.28, 46.98], [2.22, 0.5, 46.98], [2.94, 2.45, 47.02], [0.17, 0.34, 47.02], [2.36, 3.27, 45.44], [5.12, 5.06, 45.44], [0.45, 3.4, 45.46], [3.22, 4.93, 45.46], [5.09, 2.38, 43.77], [2.32, 0.4, 43.77], [2.89, 2.47, 43.77], [0.12, 0.32, 43.77], [2.33, 3.26, 42.12], [5.1, 5.06, 42.12], [0.43, 3.39, 42.12], [3.2, 4.94, 42.12], [5.08, 2.38, 40.47], [2.31, 0.4, 40.47], [2.88, 2.45, 40.47], [0.11, 0.33, 40.46], [2.33, 3.26, 38.81], [5.1, 5.06, 38.81], [0.43, 3.39, 38.81], [3.2, 4.94, 38.81], [5.08, 2.38, 37.15], [2.31, 0.4, 37.15], [2.88, 2.45, 37.15], [0.11, 0.33, 37.15], [2.33, 3.26, 35.5], [5.1, 5.06, 35.5], [0.43, 3.39, 35.5], [3.2, 4.94, 35.5], [5.08, 2.38, 33.84], [2.31, 0.4, 33.84], [2.88, 2.45, 33.84], [0.11, 0.33, 33.84], [2.33, 3.27, 32.22], [5.1, 5.05, 32.22], [0.42, 3.37, 32.16], [3.19, 4.95, 32.16], [5.12, 2.36, 30.46], [2.35, 0.42, 30.46], [2.92, 2.47, 30.61], [0.15, 0.31, 30.61], [2.36, 3.33, 29.05], [5.13, 4.99, 29.05], [0.5, 3.39, 28.77], [3.27, 4.93, 28.77]], "relaxed_positions_A": [[3.51, 4.84, 6.74], [0.74, 3.47, 6.74], [5.51, 5.44, 7.42], [2.74, 2.87, 7.42], [2.1, 0.67, 7.93], [4.87, 2.1, 7.93], [4.87, 4.87, 9.49], [2.1, 3.44, 9.49], [2.76, 0.04, 10.19], [5.53, 2.73, 10.19], [0.68, 0.66, 10.78], [3.45, 2.11, 10.78], [3.44, 4.89, 12.23], [0.67, 3.43, 12.23], [0.0, 5.52, 12.84], [2.77, 2.8, 12.84], [2.12, 0.66, 13.56], [4.89, 2.11, 13.56], [4.89, 4.88, 15.0], [2.12, 3.44, 15.0], [2.77, 0.03, 15.72], [0.0, 2.74, 15.72], [0.67, 0.65, 16.33], [3.44, 2.12, 16.33], [3.44, 4.89, 17.78], [0.67, 3.43, 17.78], [0.0, 5.52, 18.39], [2.77, 2.8, 18.39], [2.12, 0.66, 19.11], [4.89, 2.11, 19.11], [4.89, 4.88, 20.55], [2.12, 3.44, 20.55], [2.77, 0.03, 21.27], [0.0, 2.74, 21.27], [0.67, 0.65, 21.88], [3.44, 2.12, 21.88], [3.43, 4.89, 23.33], [0.66, 3.43, 23.33], [5.54, 5.52, 23.94], [2.77, 2.8, 23.93], [2.12, 0.66, 24.66], [4.89, 2.12, 24.66], [4.87, 4.87, 26.09], [2.1, 3.44, 26.09], [2.76, 0.01, 26.85], [5.53, 2.76, 26.85], [0.68, 0.68, 27.38], [3.45, 2.09, 27.38], [5.0, 2.28, 47.01], [2.23, 0.5, 47.01], [2.95, 2.45, 47.05], [0.18, 0.33, 47.05], [2.36, 3.26, 45.47], [5.13, 5.06, 45.47], [0.46, 3.39, 45.49], [3.22, 4.93, 45.49], [5.1, 2.38, 43.8], [2.33, 0.4, 43.8], [2.9, 2.46, 43.8], [0.13, 0.31, 43.8], [2.34, 3.26, 42.15], [5.11, 5.06, 42.15], [0.44, 3.38, 42.15], [3.2, 4.94, 42.15], [5.08, 2.38, 40.49], [2.31, 0.4, 40.49], [2.89, 2.45, 40.5], [0.12, 0.33, 40.49], [2.34, 3.26, 38.84], [5.11, 5.06, 38.84], [0.44, 3.38, 38.84], [3.2, 4.94, 38.84], [5.08, 2.38, 37.18], [2.31, 0.4, 37.18], [2.89, 2.45, 37.18], [0.12, 0.33, 37.18], [2.34, 3.26, 35.53], [5.11, 5.06, 35.53], [0.44, 3.38, 35.53], [3.2, 4.94, 35.53], [5.08, 2.38, 33.87], [2.31, 0.4, 33.87], [2.89, 2.45, 33.87], [0.12, 0.33, 33.87], [2.34, 3.27, 32.25], [5.11, 5.05, 32.25], [0.43, 3.37, 32.19], [3.2, 4.95, 32.19], [5.12, 2.36, 30.48], [2.36, 0.41, 30.48], [2.92, 2.47, 30.63], [0.15, 0.31, 30.63], [2.37, 3.33, 29.07], [5.14, 4.99, 29.07], [0.51, 3.39, 28.81], [3.28, 4.93, 28.81]], "largest_force_eV_per_A": 0.027}, "run_times": ["structure search with the learned potential PET-MAD and D3 (96 atoms): 344 s on 16 vCPUs (AMD EPYC).", "r²SCAN+rVV10 potentials and edges of a bulk crystal in our DFT code, 2 runs (8 to 12 atoms): 5 to 11 s each on 16 vCPUs (AMD EPYC, Intel Xeon).", "HSE06 band edges of a bulk crystal in our DFT code, 2 runs (8 to 12 atoms): 9 to 16 s each on 16 vCPUs (AMD EPYC).", "r²SCAN+rVV10 relaxation of a slab in our DFT code, 5 runs (48 to 96 atoms): 40 to 398 s each on 16 vCPUs (Intel Xeon).", "r²SCAN+rVV10 single point of a slab in our DFT code, 5 runs (48 to 96 atoms): 16 to 130 s each on 16 vCPUs (Intel Xeon)."]}